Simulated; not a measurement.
{"series": "Clusters of 2 Ag atoms", "what_changes": "the substrate", "about": "These values are gathered from the members' own records, and the series may have further members that aren't given here. A pair of members is compared in the methods that have both. The methods disagree on it if two put it in opposite orders, each by more than any stated margin, and it's otherwise too close to tell if one is within that margin. Signs are counted likewise. A percentage is null where the mean size is within the margin. Agreement between methods doesn't show that they're right.", "quantities": [{"quantity": "binding per atom, against lone adatoms, in eV", "methods_and_checks": ["Slab DFT in our DFT code, on the lowest flat and heaped clusters that a search with learned potentials and DFT found. Each semilocal method relaxed those, and any hybrid's or VASP's values are single points. A positive binding is a gain. One that breaks or much stretches a bond of the slab counts as reacted, and is used only where no other was found, or where most clusters react. A cluster is heaped if an atom sits on top of others, or stands over 1.2 Å above one and clearly further from the slab, so an upright one counts. Any other is called flat, and can be tilted, puckered or even three-dimensional. Either may be a saddle. This method missed our own marks against measurements. In r²SCAN+rVV10, dimers' binding on metals had a median error of 47% (0.09 eV; always guessing the measured median gives 34%), too strong in 6 of 14, with the right sign in 10 of 11 changes over 0.1 eV. Lone atoms' binding, nearly all on metals, had a median error of 26% (0.53 eV; always guessing the measured median gives 15%), too strong in 21 of 26, with the right sign in 48 of 62 changes over 0.1 eV. Whether the flat cluster of six is the lower gave the observed wetting in 50 of 59 pairs, and wrongly said 'wets' in 9 and 'does not wet' in 0, while guessing that metals alone are wetted gets 50. No nitride, silica or passivated face was among these. The search can miss a form's lowest cluster, and the slab, its mesh or a sheet's cell can be too small. A search of twice the effort from another seed, on 25 random pairs whose surface mostly stays intact, ended over 0.1 eV lower for 8 of 129 structures and as much higher for 1 (by at most 1.2 eV, or 11% of that one's binding against free atoms). It found 6 forms that the first hadn't, and missed 3. With a denser mesh (and a metal one layer thicker) or a wider sheet, the binding per atom of 12 clusters of four against free atoms moved by at most 0.09 eV (2%). Heaped less flat moved by at most 0.11 eV (10% of its mean size), but for one case whose new search missed the lowest heap, by 2.0 eV."], "members": [{"member": "4H-SiC(0001), with one H on each top Si atom", "r²SCAN+rVV10": 0.83, "PBEsol": 0.88, "rev-vdW-DF2": 0.87, "HSE06+D3(BJ)": 0.74}, {"member": "Ag(111)", "r²SCAN+rVV10": 0.07, "RPBE": 0.03, "PBEsol": 0.08}, {"member": "Al(111)", "r²SCAN+rVV10": 0.16, "RPBE": 0.09, "PBEsol": 0.15}, {"member": "Co(0001)", "RPBE": 0.03, "r²SCAN+rVV10": 0.06}, {"member": "Cu(100)", "r²SCAN+rVV10": 0.11, "RPBE": 0.08, "PBEsol": 0.12}, {"member": "Cu(111)", "r²SCAN+rVV10": 0.06, "RPBE": 0.01, "PBEsol": 0.06}, {"member": "Ir(111)", "r²SCAN+rVV10": 0.05, "RPBE": 0.0, "PBEsol": 0.05}, {"member": "Mo(110)", "r²SCAN+rVV10": 0.06, "RPBE": 0.02, "PBEsol": 0.07}, {"member": "Mo(110), with half a layer of O in threefold hollows (2×1)", "note": "Its own record lists doubts.", "r²SCAN+rVV10": 0.13, "RPBE": 0.09}, {"member": "Pt(111)", "note": "Its own record lists doubts.", "r²SCAN+rVV10": 0.02, "RPBE": -0.01, "PBEsol": 0.04}, {"member": "Rh(111)", "note": "Its own record lists doubts.", "PBEsol": 0.09, "r²SCAN+rVV10": 0.09, "RPBE": 0.05}, {"member": "Ru(0001)", "note": "Its own record lists doubts.", "r²SCAN+rVV10": 0.06, "RPBE": 0.01, "PBEsol": 0.06}, {"member": "Ru(0001), with a full layer of H in fcc hollows", "r²SCAN+rVV10": 0.11, "RPBE": 0.06, "PBEsol": 0.13}, {"member": "Ru(0001), with a quarter layer of O in hcp hollows (2×2)", "note": "Its own record lists doubts.", "r²SCAN+rVV10": 0.09, "RPBE": 0.0, "PBEsol": 0.08}, {"member": "Si(100)-(2×1), with one H on each dimer atom", "r²SCAN+rVV10": 0.4, "PBEsol": 0.25, "rev-vdW-DF2": 0.4, "HSE06+D3(BJ)": 0.4}, {"member": "Si(111), with one CH₃ on each top Si atom", "note": "A cluster on top may be only metastable, and bindings can't be compared between metals here.", "r²SCAN+rVV10": 0.87, "PBEsol": 1.0, "rev-vdW-DF2": 0.88, "HSE06+D3(BJ)": 0.76}, {"member": "Si(111), with one H on each top Si atom", "r²SCAN+rVV10": 0.64, "PBEsol": 0.46, "rev-vdW-DF2": 0.72, "HSE06+D3(BJ)": 0.64}, {"member": "Ta(110)", "r²SCAN+rVV10": 0.0, "RPBE": -0.03, "PBEsol": 0.02}, {"member": "Ti(0001)", "note": "Its own record lists doubts.", "PBEsol": 0.04, "r²SCAN+rVV10": 0.13, "RPBE": 0.05}, {"member": "TiN(111), with a full layer of F in the places of the next N", "r²SCAN+rVV10": 0.86, "RPBE": 0.78, "PBEsol": 0.99}, {"member": "TiN(111), with a full layer of NH in the places of the next N", "note": "Its own record lists doubts.", "r²SCAN+rVV10": 0.71, "RPBE": 0.5, "PBEsol": 0.67}, {"member": "TiN(111), with a full layer of O in the places of the next N", "r²SCAN+rVV10": 0.12, "RPBE": 0.34}, {"member": "W(110)", "r²SCAN+rVV10": 0.05, "RPBE": 0.01, "PBEsol": 0.05}, {"member": "W(110), with half a layer of O in threefold hollows (2×1)", "r²SCAN+rVV10": 0.11, "RPBE": 0.07, "PBEsol": 0.12}, {"member": "a free monolayer of MoS₂, with one top S in 16 missing", "note": "The lone adatom sits in the cell's one vacancy, so a binding against lone adatoms or smaller clusters sets one cluster on one vacancy against parts that each have their own. It's far weaker than the binding of an atom that arrives over the perfect sheet, and a negative value doesn't mean that the atoms repel. Its flat form's atoms differ in height by 1.5 Å, so that form isn't a level layer. Its own record lists doubts.", "r²SCAN+rVV10": -0.7, "PBEsol": -0.68, "rev-vdW-DF2": -0.57, "HSE06+D3(BJ)": -0.85}, {"member": "bare AlN(10-10)", "r²SCAN+rVV10": 0.59, "PBEsol": 0.69, "rev-vdW-DF2": 0.61, "HSE06+D3(BJ)": 0.61}, {"member": "bare C54-TiSi₂(001)", "note": "The surface reacts, and a lower structure may well have been missed.", "r²SCAN+rVV10": 0.09, "RPBE": 0.11, "PBEsol": 0.13}, {"member": "bare CoSi₂(111), ending in a Si–Co–Si trilayer", "r²SCAN+rVV10": -0.3, "RPBE": -0.25}, {"member": "bare GaAs(110)", "r²SCAN+rVV10": 0.47, "PBEsol": 0.45, "rev-vdW-DF2": 0.43, "HSE06+D3(BJ)": 0.51}, {"member": "bare GaN(10-10)", "r²SCAN+rVV10": 0.51, "PBEsol": 0.59, "rev-vdW-DF2": 0.51, "HSE06+D3(BJ)": 0.53}, {"member": "bare Ge(100), with buckled dimers (p(2×2))", "note": "Its heaped form reaches 1.2 Å deeper than the flat one, into the surface or a hollow of it, and so isn't a mound on top. In PBEsol and rev-vdW-DF2 its lone adatom is another, from a wider search. Its own record lists doubts.", "r²SCAN+rVV10": 0.23, "rev-vdW-DF2": 0.1, "HSE06+D3(BJ)": 0.29}, {"member": "bare InP(110)", "r²SCAN+rVV10": 0.51, "PBEsol": 0.5, "rev-vdW-DF2": 0.48, "HSE06+D3(BJ)": 0.57}, {"member": "bare MgO(100)", "r²SCAN+rVV10": 0.7, "PBEsol": 0.83, "rev-vdW-DF2": 0.77, "HSE06+D3(BJ)": 0.67}, {"member": "bare NiAl(110)", "r²SCAN+rVV10": 0.04, "RPBE": 0.01}, {"member": "bare NiSi(010), in the setting Pnma, whose b is the shortest axis", "note": "The surface reacts, and a lower structure may well have been missed.", "r²SCAN+rVV10": 0.03, "RPBE": 0.01}, {"member": "bare RuAl(110)", "note": "Its own record lists doubts.", "PBEsol": 0.13, "RPBE": 0.09}, {"member": "bare RuO₂(110)", "note": "Its own record lists doubts.", "PBEsol": 0.57, "r²SCAN+rVV10": 0.59, "RPBE": 0.44}, {"member": "bare Si(100), with buckled dimers (p(2×2))", "note": "In PBEsol its lone adatom is another, from a wider search. Its own record lists doubts.", "r²SCAN+rVV10": 0.09, "PBEsol": 0.03, "rev-vdW-DF2": 0.09, "HSE06+D3(BJ)": 0.07}, {"member": "bare TaC(100)", "r²SCAN+rVV10": 0.26, "RPBE": 0.13, "PBEsol": 0.27}, {"member": "bare TiC(100)", "r²SCAN+rVV10": 0.25, "RPBE": 0.18, "PBEsol": 0.24}, {"member": "bare TiN(100)", "note": "Its own record lists doubts.", "r²SCAN+rVV10": 0.2, "RPBE": 0.11, "PBEsol": 0.22}, {"member": "bare TiN(111), ending in Ti", "note": "Its own record lists doubts.", "PBEsol": 0.07, "r²SCAN+rVV10": 0.08, "RPBE": 0.03}, {"member": "bare WC(0001), ending in W", "r²SCAN+rVV10": -0.06, "RPBE": -0.07, "PBEsol": -0.02}, {"member": "bare ZrN(100)", "note": "Its own record lists doubts.", "r²SCAN+rVV10": 0.09, "RPBE": -0.02, "PBEsol": 0.09}, {"member": "bare cubic TaN(100), distorted", "note": "Its own record lists doubts.", "PBEsol": 0.2, "r²SCAN+rVV10": 0.18, "RPBE": 0.1}, {"member": "bare monoclinic HfO₂(-111)", "r²SCAN+rVV10": 0.85, "PBEsol": 0.95, "rev-vdW-DF2": 0.9, "HSE06+D3(BJ)": 0.86}, {"member": "bare rutile TiO₂(110)", "note": "Its own record lists doubts.", "r²SCAN+rVV10": 0.75, "PBEsol": 0.75, "rev-vdW-DF2": 0.74, "HSE06+D3(BJ)": 1.0}, {"member": "bare wurtzite ZnO(10-10)", "r²SCAN+rVV10": 0.77, "PBEsol": 0.82, "rev-vdW-DF2": 0.72, "HSE06+D3(BJ)": 0.77}, {"member": "bare α-Al₂O₃(0001)", "note": "Its flat form's atoms differ in height by 1.2 Å, so that form isn't a level layer.", "r²SCAN+rVV10": 0.93, "PBEsol": 1.09, "rev-vdW-DF2": 0.97, "HSE06+D3(BJ)": 1.01}, {"member": "bare β-Si₃N₄(0001)", "note": "Its flat form's atoms differ in height by 0.9 Å, so that form isn't a level layer.", "r²SCAN+rVV10": 0.08, "PBEsol": 0.15, "rev-vdW-DF2": 0.24, "HSE06+D3(BJ)": 0.15}, {"member": "bare θ-TaN(0001), ending in Ta", "note": "Its own record lists doubts.", "PBEsol": 0.02, "r²SCAN+rVV10": -0.01, "RPBE": -0.03}, {"member": "graphene", "r²SCAN+rVV10": 0.89, "PBEsol": 1.05, "rev-vdW-DF2": 0.9}, {"member": "hydroxylated monoclinic HfO₂(-111), with 2.3 terminal OH and 2.3 bridging OH per nm²", "r²SCAN+rVV10": 0.92, "PBEsol": 1.01, "rev-vdW-DF2": 0.9, "HSE06+D3(BJ)": 0.88}, {"member": "hydroxylated α-Al₂O₃(0001), with 15.3 bridging OH per nm²", "r²SCAN+rVV10": 0.79, "PBEsol": 0.96, "rev-vdW-DF2": 0.86, "HSE06+D3(BJ)": 0.78}, {"member": "monolayer 1T-HfS₂", "note": "Its own record lists doubts.", "r²SCAN+rVV10": -0.02, "PBEsol": -0.13, "rev-vdW-DF2": 0.0, "HSE06+D3(BJ)": -0.02}, {"member": "monolayer 1T-SnS₂", "note": "Its own record lists doubts.", "PBEsol": -0.2, "rev-vdW-DF2": -0.18, "HSE06+D3(BJ)": -0.12}, {"member": "monolayer MoSe₂", "r²SCAN+rVV10": 0.53, "PBEsol": 0.54, "rev-vdW-DF2": 0.53, "HSE06+D3(BJ)": 0.49}, {"member": "monolayer MoS₂", "r²SCAN+rVV10": 0.51, "PBEsol": 0.53, "rev-vdW-DF2": 0.52, "HSE06+D3(BJ)": 0.49}, {"member": "monolayer WSe₂", "r²SCAN+rVV10": 0.6, "PBEsol": 0.61, "rev-vdW-DF2": 0.61, "HSE06+D3(BJ)": 0.56}, {"member": "monolayer WS₂", "r²SCAN+rVV10": 0.59, "PBEsol": 0.62, "rev-vdW-DF2": 0.62, "HSE06+D3(BJ)": 0.57}, {"member": "monolayer h-BN", "r²SCAN+rVV10": 0.89, "PBEsol": 1.06, "rev-vdW-DF2": 0.91, "HSE06+D3(BJ)": 0.81}, {"member": "α-cristobalite SiO₂(101) with 2.4 OSiMe₃ and 2.4 OH per nm²", "note": "Its flat form's atoms differ in height by 0.9 Å, so that form isn't a level layer. Its own record lists doubts.", "r²SCAN+rVV10": 0.97, "PBEsol": 1.08, "rev-vdW-DF2": 0.9, "HSE06+D3(BJ)": 0.77}, {"member": "α-cristobalite SiO₂(101) with 4.9 F per nm²", "r²SCAN+rVV10": 0.89, "PBEsol": 1.0, "rev-vdW-DF2": 0.87, "HSE06+D3(BJ)": 0.75}, {"member": "α-cristobalite SiO₂(101) with 4.9 single silanols per nm²", "note": "Its flat form's atoms differ in height by 1.7 Å, so that form isn't a level layer.", "r²SCAN+rVV10": 0.95, "PBEsol": 1.13, "rev-vdW-DF2": 1.02, "HSE06+D3(BJ)": 0.92}, {"member": "β-Si₃N₄(10-10) with 4.5 NH₂ and 4.5 NH per nm²", "note": "Its own record lists doubts.", "r²SCAN+rVV10": 1.08, "PBEsol": 1.21, "rev-vdW-DF2": 1.09, "HSE06+D3(BJ)": 1.06}, {"member": "θ-TaN(0001), with a full layer of NH in the places of the next N", "note": "In r²SCAN+rVV10 its lone adatom is another, from a wider search. Its own record lists doubts.", "PBEsol": 0.81, "r²SCAN+rVV10": 0.74, "RPBE": 0.65}]}, {"quantity": "energy per atom over the bulk metal, in eV", "methods_and_checks": ["Slab DFT in our DFT code, on the lowest flat and heaped clusters that a search with learned potentials and DFT found. Each semilocal method relaxed those, and any hybrid's or VASP's values are single points. A positive binding is a gain. One that breaks or much stretches a bond of the slab counts as reacted, and is used only where no other was found, or where most clusters react. A cluster is heaped if an atom sits on top of others, or stands over 1.2 Å above one and clearly further from the slab, so an upright one counts. Any other is called flat, and can be tilted, puckered or even three-dimensional. Either may be a saddle. This method missed our own marks against measurements. In r²SCAN+rVV10, dimers' binding on metals had a median error of 47% (0.09 eV; always guessing the measured median gives 34%), too strong in 6 of 14, with the right sign in 10 of 11 changes over 0.1 eV. Lone atoms' binding, nearly all on metals, had a median error of 26% (0.53 eV; always guessing the measured median gives 15%), too strong in 21 of 26, with the right sign in 48 of 62 changes over 0.1 eV. Whether the flat cluster of six is the lower gave the observed wetting in 50 of 59 pairs, and wrongly said 'wets' in 9 and 'does not wet' in 0, while guessing that metals alone are wetted gets 50. No nitride, silica or passivated face was among these. The search can miss a form's lowest cluster, and the slab, its mesh or a sheet's cell can be too small. A search of twice the effort from another seed, on 25 random pairs whose surface mostly stays intact, ended over 0.1 eV lower for 8 of 129 structures and as much higher for 1 (by at most 1.2 eV, or 11% of that one's binding against free atoms). It found 6 forms that the first hadn't, and missed 3. With a denser mesh (and a metal one layer thicker) or a wider sheet, the binding per atom of 12 clusters of four against free atoms moved by at most 0.09 eV (2%). Heaped less flat moved by at most 0.11 eV (10% of its mean size), but for one case whose new search missed the lowest heap, by 2.0 eV."], "members": [{"member": "4H-SiC(0001), with one H on each top Si atom", "r²SCAN+rVV10": 1.97, "PBEsol": 1.81, "rev-vdW-DF2": 1.65}, {"member": "Ag(111)", "r²SCAN+rVV10": 0.7, "RPBE": 0.45, "PBEsol": 0.67}, {"member": "Al(111)", "r²SCAN+rVV10": 0.62, "RPBE": 0.17, "PBEsol": 0.43}, {"member": "Co(0001)", "RPBE": 0.04, "r²SCAN+rVV10": 0.28}, {"member": "Cu(100)", "r²SCAN+rVV10": 0.22, "RPBE": 0.05, "PBEsol": 0.21}, {"member": "Cu(111)", "r²SCAN+rVV10": 0.39, "RPBE": 0.16, "PBEsol": 0.4}, {"member": "Ir(111)", "r²SCAN+rVV10": 0.17, "RPBE": -0.03, "PBEsol": 0.18}, {"member": "Mo(110)", "r²SCAN+rVV10": 0.04, "RPBE": -0.26, "PBEsol": -0.02}, {"member": "Mo(110), with half a layer of O in threefold hollows (2×1)", "note": "Its own record lists doubts.", "r²SCAN+rVV10": 0.65, "RPBE": 0.43, "PBEsol": 0.61}, {"member": "Pt(111)", "note": "Its own record lists doubts.", "r²SCAN+rVV10": 0.09, "RPBE": -0.08, "PBEsol": 0.16}, {"member": "Rh(111)", "note": "Its own record lists doubts.", "PBEsol": 0.21, "r²SCAN+rVV10": 0.22, "RPBE": 0.0}, {"member": "Ru(0001)", "note": "Its own record lists doubts.", "r²SCAN+rVV10": 0.1, "PBEsol": 0.07}, {"member": "Ru(0001), with a full layer of H in fcc hollows", "r²SCAN+rVV10": 1.07, "RPBE": 0.84, "PBEsol": 0.99}, {"member": "Ru(0001), with a quarter layer of O in hcp hollows (2×2)", "note": "Its own record lists doubts.", "r²SCAN+rVV10": 0.5, "RPBE": 0.33, "PBEsol": 0.5}, {"member": "Si(100)-(2×1), with one H on each dimer atom", "r²SCAN+rVV10": 1.58, "PBEsol": 1.33, "rev-vdW-DF2": 1.37}, {"member": "Si(111), with one CH₃ on each top Si atom", "note": "A cluster on top may be only metastable, and bindings can't be compared between metals here.", "r²SCAN+rVV10": 2.05, "PBEsol": 1.95, "rev-vdW-DF2": 1.72}, {"member": "Si(111), with one H on each top Si atom", "r²SCAN+rVV10": 1.9, "PBEsol": 1.7, "rev-vdW-DF2": 1.58}, {"member": "Ta(110)", "r²SCAN+rVV10": -0.29, "RPBE": -0.54, "PBEsol": -0.28}, {"member": "Ti(0001)", "note": "Its own record lists doubts.", "PBEsol": -0.24, "r²SCAN+rVV10": 0.02, "RPBE": -0.44}, {"member": "TiN(111), with a full layer of F in the places of the next N", "r²SCAN+rVV10": 2.1, "RPBE": 1.22, "PBEsol": 2.06}, {"member": "TiN(111), with a full layer of NH in the places of the next N", "note": "Its own record lists doubts.", "r²SCAN+rVV10": 1.79, "RPBE": 1.18, "PBEsol": 1.71}, {"member": "TiN(111), with a full layer of O in the places of the next N", "r²SCAN+rVV10": 1.77, "RPBE": 1.14, "PBEsol": 1.84}, {"member": "W(110)", "r²SCAN+rVV10": -0.04, "RPBE": -0.31, "PBEsol": -0.07}, {"member": "W(110), with half a layer of O in threefold hollows (2×1)", "r²SCAN+rVV10": 0.55, "RPBE": 0.33, "PBEsol": 0.51}, {"member": "a free monolayer of MoS₂, with one top S in 16 missing", "note": "Its flat form's atoms differ in height by 1.5 Å, so that form isn't a level layer. Its own record lists doubts.", "r²SCAN+rVV10": 1.2, "PBEsol": 1.2, "rev-vdW-DF2": 1.06}, {"member": "bare AlN(10-10)", "r²SCAN+rVV10": 0.9, "PBEsol": 0.82, "rev-vdW-DF2": 0.71}, {"member": "bare C54-TiSi₂(001)", "note": "The surface reacts, and a lower structure may well have been missed.", "RPBE": -0.11, "PBEsol": -0.08}, {"member": "bare CoSi₂(111), ending in a Si–Co–Si trilayer", "r²SCAN+rVV10": 0.03, "RPBE": -0.11}, {"member": "bare GaAs(110)", "r²SCAN+rVV10": 0.83, "PBEsol": 0.75, "rev-vdW-DF2": 0.72}, {"member": "bare GaN(10-10)", "r²SCAN+rVV10": 0.96, "PBEsol": 0.95, "rev-vdW-DF2": 0.8}, {"member": "bare Ge(100), with buckled dimers (p(2×2))", "note": "Its heaped form reaches 1.2 Å deeper than the flat one, into the surface or a hollow of it, and so isn't a mound on top. In PBEsol and rev-vdW-DF2 its lone adatom is another, from a wider search. Its own record lists doubts.", "r²SCAN+rVV10": 0.62, "PBEsol": 0.61, "rev-vdW-DF2": 0.55}, {"member": "bare InP(110)", "r²SCAN+rVV10": 0.7, "PBEsol": 0.64, "rev-vdW-DF2": 0.59}, {"member": "bare MgO(100)", "r²SCAN+rVV10": 1.71, "PBEsol": 1.63, "rev-vdW-DF2": 1.42}, {"member": "bare NiAl(110)", "r²SCAN+rVV10": 0.28, "RPBE": 0.03}, {"member": "bare NiSi(010), in the setting Pnma, whose b is the shortest axis", "note": "The surface reacts, and a lower structure may well have been missed.", "r²SCAN+rVV10": 0.02, "RPBE": -0.17}, {"member": "bare RuAl(110)", "note": "Its own record lists doubts.", "PBEsol": 0.17, "r²SCAN+rVV10": 0.25, "RPBE": -0.07}, {"member": "bare RuO₂(110)", "note": "Its own record lists doubts.", "PBEsol": 0.87, "r²SCAN+rVV10": 0.87, "RPBE": 0.58}, {"member": "bare Si(100), with buckled dimers (p(2×2))", "note": "In PBEsol its lone adatom is another, from a wider search. Its own record lists doubts.", "r²SCAN+rVV10": 0.29, "PBEsol": 0.38, "rev-vdW-DF2": 0.29}, {"member": "bare TaC(100)", "r²SCAN+rVV10": 1.09, "RPBE": 0.72, "PBEsol": 1.0}, {"member": "bare TiC(100)", "r²SCAN+rVV10": 1.1, "RPBE": 0.81, "PBEsol": 1.04}, {"member": "bare TiN(100)", "note": "Its own record lists doubts.", "r²SCAN+rVV10": 1.4, "RPBE": 0.95, "PBEsol": 1.4}, {"member": "bare TiN(111), ending in Ti", "note": "Its own record lists doubts.", "PBEsol": -0.25, "RPBE": -0.51}, {"member": "bare WC(0001), ending in W", "r²SCAN+rVV10": 0.13, "RPBE": -0.09, "PBEsol": 0.08}, {"member": "bare ZrN(100)", "note": "Its own record lists doubts.", "r²SCAN+rVV10": 0.96, "RPBE": 0.57, "PBEsol": 1.05}, {"member": "bare cubic TaN(100), distorted", "note": "Its own record lists doubts.", "PBEsol": 0.96, "r²SCAN+rVV10": 0.98, "RPBE": 0.6}, {"member": "bare monoclinic HfO₂(-111)", "r²SCAN+rVV10": 1.34, "PBEsol": 1.38, "rev-vdW-DF2": 1.18}, {"member": "bare rutile TiO₂(110)", "note": "Its own record lists doubts.", "r²SCAN+rVV10": 1.34, "PBEsol": 1.4, "rev-vdW-DF2": 1.21}, {"member": "bare wurtzite ZnO(10-10)", "r²SCAN+rVV10": 1.04, "PBEsol": 1.08, "rev-vdW-DF2": 0.9}, {"member": "bare α-Al₂O₃(0001)", "note": "Its flat form's atoms differ in height by 1.2 Å, so that form isn't a level layer.", "r²SCAN+rVV10": 1.35, "PBEsol": 1.33, "rev-vdW-DF2": 1.14}, {"member": "bare β-Si₃N₄(0001)", "note": "Its flat form's atoms differ in height by 0.9 Å, so that form isn't a level layer.", "r²SCAN+rVV10": 0.59, "PBEsol": 0.51, "rev-vdW-DF2": 0.47}, {"member": "bare θ-TaN(0001), ending in Ta", "note": "Its own record lists doubts.", "PBEsol": -0.33, "r²SCAN+rVV10": -0.3, "RPBE": -0.54}, {"member": "graphene", "r²SCAN+rVV10": 2.01, "PBEsol": 1.93, "rev-vdW-DF2": 1.68}, {"member": "hydroxylated monoclinic HfO₂(-111), with 2.3 terminal OH and 2.3 bridging OH per nm²", "r²SCAN+rVV10": 1.38, "PBEsol": 1.43, "rev-vdW-DF2": 1.25}, {"member": "hydroxylated α-Al₂O₃(0001), with 15.3 bridging OH per nm²", "r²SCAN+rVV10": 1.74, "PBEsol": 1.68, "rev-vdW-DF2": 1.44}, {"member": "monolayer 1T-HfS₂", "note": "Its own record lists doubts.", "r²SCAN+rVV10": 1.71, "PBEsol": 1.53, "rev-vdW-DF2": 1.46}, {"member": "monolayer 1T-SnS₂", "note": "Its own record lists doubts.", "r²SCAN+rVV10": 1.55, "PBEsol": 1.35, "rev-vdW-DF2": 1.24}, {"member": "monolayer MoSe₂", "r²SCAN+rVV10": 1.8, "PBEsol": 1.73, "rev-vdW-DF2": 1.54}, {"member": "monolayer MoS₂", "r²SCAN+rVV10": 1.79, "PBEsol": 1.73, "rev-vdW-DF2": 1.53}, {"member": "monolayer WSe₂", "r²SCAN+rVV10": 1.87, "PBEsol": 1.79, "rev-vdW-DF2": 1.57}, {"member": "monolayer WS₂", "r²SCAN+rVV10": 1.88, "PBEsol": 1.8, "rev-vdW-DF2": 1.57}, {"member": "monolayer h-BN", "r²SCAN+rVV10": 1.99, "PBEsol": 1.9, "rev-vdW-DF2": 1.66}, {"member": "α-cristobalite SiO₂(101) with 2.4 OSiMe₃ and 2.4 OH per nm²", "note": "Its flat form's atoms differ in height by 0.9 Å, so that form isn't a level layer. Its own record lists doubts.", "r²SCAN+rVV10": 1.74, "PBEsol": 1.8, "rev-vdW-DF2": 1.55}, {"member": "α-cristobalite SiO₂(101) with 4.9 F per nm²", "r²SCAN+rVV10": 2.04, "PBEsol": 2.04, "rev-vdW-DF2": 1.74}, {"member": "α-cristobalite SiO₂(101) with 4.9 single silanols per nm²", "note": "Its flat form's atoms differ in height by 1.7 Å, so that form isn't a level layer.", "r²SCAN+rVV10": 1.81, "PBEsol": 1.73, "rev-vdW-DF2": 1.53}, {"member": "β-Si₃N₄(10-10) with 4.5 NH₂ and 4.5 NH per nm²", "note": "Its own record lists doubts.", "r²SCAN+rVV10": 1.37, "PBEsol": 1.34, "rev-vdW-DF2": 1.13}, {"member": "θ-TaN(0001), with a full layer of NH in the places of the next N", "note": "In r²SCAN+rVV10 its lone adatom is another, from a wider search. Its own record lists doubts.", "PBEsol": 1.77, "r²SCAN+rVV10": 1.8, "RPBE": 1.19}]}, {"quantity": "heaped less flat, for the whole cluster (positive if flat is lower), in eV", "methods_and_checks": ["Slab DFT in our DFT code, on the lowest flat and heaped clusters that a search with learned potentials and DFT found. Each semilocal method relaxed those, and any hybrid's or VASP's values are single points. A positive binding is a gain. One that breaks or much stretches a bond of the slab counts as reacted, and is used only where no other was found, or where most clusters react. A cluster is heaped if an atom sits on top of others, or stands over 1.2 Å above one and clearly further from the slab, so an upright one counts. Any other is called flat, and can be tilted, puckered or even three-dimensional. Either may be a saddle. This method missed our own marks against measurements. In r²SCAN+rVV10, dimers' binding on metals had a median error of 47% (0.09 eV; always guessing the measured median gives 34%), too strong in 6 of 14, with the right sign in 10 of 11 changes over 0.1 eV. Lone atoms' binding, nearly all on metals, had a median error of 26% (0.53 eV; always guessing the measured median gives 15%), too strong in 21 of 26, with the right sign in 48 of 62 changes over 0.1 eV. Whether the flat cluster of six is the lower gave the observed wetting in 50 of 59 pairs, and wrongly said 'wets' in 9 and 'does not wet' in 0, while guessing that metals alone are wetted gets 50. No nitride, silica or passivated face was among these. The search can miss a form's lowest cluster, and the slab, its mesh or a sheet's cell can be too small. A search of twice the effort from another seed, on 25 random pairs whose surface mostly stays intact, ended over 0.1 eV lower for 8 of 129 structures and as much higher for 1 (by at most 1.2 eV, or 11% of that one's binding against free atoms). It found 6 forms that the first hadn't, and missed 3. With a denser mesh (and a metal one layer thicker) or a wider sheet, the binding per atom of 12 clusters of four against free atoms moved by at most 0.09 eV (2%). Heaped less flat moved by at most 0.11 eV (10% of its mean size), but for one case whose new search missed the lowest heap, by 2.0 eV."], "members": [{"member": "Al(111)", "r²SCAN+rVV10": 1.32, "RPBE": 0.91, "PBEsol": 1.38}, {"member": "Ru(0001), with a full layer of H in fcc hollows", "r²SCAN+rVV10": 0.98, "RPBE": 0.27, "PBEsol": 0.95}, {"member": "Si(100)-(2×1), with one H on each dimer atom", "r²SCAN+rVV10": 0.29, "PBEsol": 0.43, "rev-vdW-DF2": 0.18, "HSE06+D3(BJ)": 0.23}, {"member": "Si(111), with one CH₃ on each top Si atom", "note": "A cluster on top may be only metastable, and bindings can't be compared between metals here.", "r²SCAN+rVV10": -0.11, "PBEsol": -0.2, "rev-vdW-DF2": -0.08, "HSE06+D3(BJ)": -0.05}, {"member": "Si(111), with one H on each top Si atom", "r²SCAN+rVV10": -0.07, "PBEsol": 0.04, "rev-vdW-DF2": -0.18, "HSE06+D3(BJ)": -0.09}, {"member": "TiN(111), with a full layer of F in the places of the next N", "r²SCAN+rVV10": 0.01, "RPBE": 0.0, "PBEsol": -0.05}, {"member": "TiN(111), with a full layer of NH in the places of the next N", "note": "Its own record lists doubts.", "r²SCAN+rVV10": -0.3, "RPBE": -0.01, "PBEsol": -0.37}, {"member": "TiN(111), with a full layer of O in the places of the next N", "r²SCAN+rVV10": 0.25, "PBEsol": 0.03}, {"member": "bare Ge(100), with buckled dimers (p(2×2))", "note": "Its heaped form reaches 1.2 Å deeper than the flat one, into the surface or a hollow of it, and so isn't a mound on top. In PBEsol and rev-vdW-DF2 its lone adatom is another, from a wider search. Its own record lists doubts.", "r²SCAN+rVV10": 0.69, "PBEsol": 0.59, "rev-vdW-DF2": 0.49, "HSE06+D3(BJ)": 0.63}, {"member": "bare MgO(100)", "r²SCAN+rVV10": -0.11, "PBEsol": -0.2, "rev-vdW-DF2": -0.18, "HSE06+D3(BJ)": -0.04}, {"member": "bare RuAl(110)", "note": "Its own record lists doubts.", "PBEsol": 1.82, "r²SCAN+rVV10": 1.87, "RPBE": 1.3}, {"member": "bare RuO₂(110)", "note": "Its own record lists doubts.", "PBEsol": 1.65, "RPBE": 0.82}, {"member": "bare TaC(100)", "r²SCAN+rVV10": 0.63, "RPBE": 0.2, "PBEsol": 0.57}, {"member": "bare TiC(100)", "r²SCAN+rVV10": 0.69, "RPBE": 0.04, "PBEsol": 0.6}, {"member": "bare TiN(100)", "note": "Its own record lists doubts.", "r²SCAN+rVV10": 0.32, "RPBE": 0.03, "PBEsol": 0.17}, {"member": "bare ZrN(100)", "note": "Its own record lists doubts.", "r²SCAN+rVV10": 0.86, "RPBE": 0.52, "PBEsol": 0.52}, {"member": "bare cubic TaN(100), distorted", "note": "Its own record lists doubts.", "PBEsol": 0.88, "RPBE": 0.64}, {"member": "bare α-Al₂O₃(0001)", "note": "Its flat form's atoms differ in height by 1.2 Å, so that form isn't a level layer.", "r²SCAN+rVV10": 0.72, "PBEsol": 0.76, "rev-vdW-DF2": 0.59, "HSE06+D3(BJ)": 0.86}, {"member": "graphene", "r²SCAN+rVV10": -0.13, "PBEsol": -0.24, "rev-vdW-DF2": -0.09}, {"member": "monolayer 1T-HfS₂", "note": "Its own record lists doubts.", "r²SCAN+rVV10": 0.24, "PBEsol": 0.26, "rev-vdW-DF2": 0.11, "HSE06+D3(BJ)": 0.24}, {"member": "monolayer 1T-SnS₂", "note": "Its own record lists doubts.", "r²SCAN+rVV10": 0.4, "PBEsol": 0.48, "rev-vdW-DF2": 0.33, "HSE06+D3(BJ)": 0.34}, {"member": "monolayer MoSe₂", "r²SCAN+rVV10": 0.12, "PBEsol": 0.08, "rev-vdW-DF2": 0.03}, {"member": "monolayer MoS₂", "r²SCAN+rVV10": 0.13, "PBEsol": 0.07, "rev-vdW-DF2": 0.02, "HSE06+D3(BJ)": 0.13}, {"member": "monolayer WSe₂", "r²SCAN+rVV10": 0.04, "PBEsol": 0.0, "rev-vdW-DF2": -0.04, "HSE06+D3(BJ)": 0.09}, {"member": "monolayer WS₂", "r²SCAN+rVV10": 0.03, "PBEsol": -0.03, "rev-vdW-DF2": -0.05, "HSE06+D3(BJ)": 0.08}, {"member": "monolayer h-BN", "r²SCAN+rVV10": -0.13, "HSE06+D3(BJ)": -0.07}, {"member": "α-cristobalite SiO₂(101) with 2.4 OSiMe₃ and 2.4 OH per nm²", "note": "Its flat form's atoms differ in height by 0.9 Å, so that form isn't a level layer. Its own record lists doubts.", "r²SCAN+rVV10": 0.1, "PBEsol": 0.05, "rev-vdW-DF2": -0.01, "HSE06+D3(BJ)": -0.04}, {"member": "α-cristobalite SiO₂(101) with 4.9 F per nm²", "r²SCAN+rVV10": 0.0, "PBEsol": -0.01, "HSE06+D3(BJ)": 0.01}, {"member": "α-cristobalite SiO₂(101) with 4.9 single silanols per nm²", "note": "Its flat form's atoms differ in height by 1.7 Å, so that form isn't a level layer.", "r²SCAN+rVV10": -0.01, "PBEsol": 0.0, "rev-vdW-DF2": -0.02, "HSE06+D3(BJ)": -0.02}, {"member": "β-Si₃N₄(10-10) with 4.5 NH₂ and 4.5 NH per nm²", "note": "Its own record lists doubts.", "r²SCAN+rVV10": 0.47, "PBEsol": 0.45, "rev-vdW-DF2": 0.37, "HSE06+D3(BJ)": 0.35}, {"member": "θ-TaN(0001), with a full layer of NH in the places of the next N", "note": "In r²SCAN+rVV10 its lone adatom is another, from a wider search. Its own record lists doubts.", "PBEsol": -0.3, "r²SCAN+rVV10": -0.32, "RPBE": -0.03}]}]}